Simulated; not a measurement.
{"subject": "Segregation of O to the Σ5 (310)[001] symmetric tilt boundary of Mo (bcc)", "series": ["Guests at the Σ5 (310)[001] symmetric tilt boundary of Mo (bcc), in which the guest changes", "O at the grain boundaries of Mo (bcc), in which the boundary changes", "O at the Σ5 (310)[001] symmetric tilt boundary of bcc metals, in which the host changes"], "method": "Plane-wave PAW r²SCAN in our DFT code, at a cutoff of 540 eV, with no spin–orbit coupling, zero-point energy or entropy. The periodic cell has 130 sites and one guest for every 0.78 nm² of the boundary, 9.3 Å from its images. Its size is fixed, and its second boundary, whose atoms are held, is 13.2 Å away. The learned potential PET-MAD proposed forms at the boundary from 118 starts. r²SCAN relaxed 20 of those forms, mostly the likeliest to be lowest. The perfect crystal, in a cell of 128 sites, was searched likewise. The starts had the guest both on sites and in holes, and an atom that it replaces goes to the perfect crystal. A guest beside a vacancy wasn't tried, and a large one may lie lower there. Relaxations ran to 0.015 eV/Å, looser than the program's default, on 5 k-points with a Gaussian smearing of 0.25 eV. Each energy is a single point on 26 k-points, at a smearing of 0.15 eV, with a search for lower electronic states, extrapolated to no smearing. In those the program solves a few k-points and interpolates to the rest, which isn't its default, and the search's trials take a coarser mesh. The other cells' meshes are about as dense. The other methods are such single points on r²SCAN's lowest structures, scaled to their own volume of Mo: PBEsol (510 eV, lengths × 0.9932) and RPBE (510 eV, lengths × 1.008). Neighbours are an element's atoms up to 1.25 times as far as its nearest. A segregation energy is a form's energy less that of the guest's lowest form in the perfect crystal, so a negative one means that the boundary binds it. Whether the guest would dissolve or precipitate isn't tested.", "known_errors": "In our tests on 14 cases in metals, twice the area moved the lowest segregation energy by 0.04 eV on average (6% of the mean size, and at most 0.20 eV), and the change in the work of separation by 0.05 eV on average (5% of the mean size, and at most 0.39 eV). Harder searches on other potentials found a form over 0.05 eV lower, in the bulk or at the boundary, in none of 40 random cases, and on the faces in 1 of 40.", "lab_check": "This sort missed its lab check, of segregation energies in metals. Differences between guests' enthalpies in one metal were off by 0.43 eV, or 139% of their measured size. The median of three of our higher-energy boundaries stood for a polycrystal. Ours is the lowest site's energy at 0 K, while a measurement is made hot, and averages over many sites.", "clean_boundary": {"method": "r²SCAN", "crystal": "bcc", "sigma": 5, "disorientation_deg": 36.87, "energy_J_m2": 1.835, "excess_volume_A": 0.24, "work_of_separation_J_m2": 4.91, "roomiest_hole_radius_A": 2.19, "roomiest_hole_radius_in_the_bulk_A": 1.76, "repeat_in_coincidence_cells": 1, "found_by": "A search of 1,734 trials on interatomic potentials, ranked by the learned PET-MAD, varied the grains' slide, the boundary's number of atoms and its repeat, at the crystal's composition. r²SCAN relaxed the lowest candidates, and this is the lowest of those that ended soundly, or the simplest that ties with it."}, "in_the_perfect_crystal": [{"form": "interstitial", "r²SCAN": {"nearest_site_of_the_clean_cell_A": 1.74, "guest_to_neighbours_A": {"Mo": [1.95, 1.96, 1.96, 1.96]}, "guest_Voronoi_volume_A3": 10.2, "largest_move_of_the_host_A": 0.21, "guest_Bader_charge_e": -1.24}}, {"form": "in place of Mo", "r²SCAN": {"site_without_the_guest": {"neighbours": "14 Mo at a mean 2.91 Å", "Voronoi_volume_A3": 15.6}, "guest_off_that_site_A": 1.3, "guest_to_neighbours_A": {"Mo": [2.03, 2.18, 2.18, 2.19, 2.19]}, "guest_Voronoi_volume_A3": 13.4, "largest_move_of_the_host_A": 0.18, "guest_Bader_charge_e": -1.2, "above_the_lowest_eV": 0.33}}], "at_the_boundary": [{"form": "interstitial, on the plane", "such_places_per_nm2": 6.37, "r²SCAN": {"nearest_site_of_the_clean_cell_A": 2.02, "guest_to_neighbours_A": {"Mo": [2.11, 2.12, 2.22, 2.23, 2.35, 2.35]}, "guest_Voronoi_volume_A3": 11.0, "largest_move_of_the_host_A": 0.17, "guest_Bader_charge_e": -1.26, "segregation_energy_eV": -2.18}}, {"form": "interstitial, 0.4 Å from the plane", "such_places_per_nm2": 12.74, "r²SCAN": {"nearest_site_of_the_clean_cell_A": 1.9, "guest_to_neighbours_A": {"Mo": [2.06, 2.07, 2.14, 2.16, 2.17]}, "guest_Voronoi_volume_A3": 10.9, "largest_move_of_the_host_A": 0.17, "guest_Bader_charge_e": -1.25, "segregation_energy_eV": -1.89}}, {"form": "interstitial, 0.9 Å from the plane", "such_places_per_nm2": 12.74, "r²SCAN": {"nearest_site_of_the_clean_cell_A": 1.6, "guest_to_neighbours_A": {"Mo": [1.95, 1.97, 2.04, 2.05]}, "guest_Voronoi_volume_A3": 12.0, "largest_move_of_the_host_A": 0.37, "guest_Bader_charge_e": -1.23, "segregation_energy_eV": -1.82}}, {"form": "interstitial, on the plane", "such_places_per_nm2": 6.37, "r²SCAN": {"nearest_site_of_the_clean_cell_A": 1.69, "guest_to_neighbours_A": {"Mo": [1.99, 2.01, 2.01, 2.21, 2.21]}, "guest_Voronoi_volume_A3": 11.1, "largest_move_of_the_host_A": 0.32, "guest_Bader_charge_e": -1.23, "segregation_energy_eV": -1.81}}, {"form": "interstitial, 0.4 Å from the plane", "such_places_per_nm2": 12.74, "r²SCAN": {"nearest_site_of_the_clean_cell_A": 1.46, "guest_to_neighbours_A": {"Mo": [1.96, 2.01, 2.06, 2.12]}, "guest_Voronoi_volume_A3": 11.9, "largest_move_of_the_host_A": 0.6, "guest_Bader_charge_e": -1.21, "segregation_energy_eV": -1.71}}, {"form": "interstitial, 0.8 Å from the plane", "such_places_per_nm2": 12.74, "r²SCAN": {"nearest_site_of_the_clean_cell_A": 1.57, "guest_to_neighbours_A": {"Mo": [2.03, 2.08, 2.09, 2.14, 2.33]}, "guest_Voronoi_volume_A3": 11.5, "largest_move_of_the_host_A": 0.62, "guest_Bader_charge_e": -1.24, "segregation_energy_eV": -1.55}}, {"form": "interstitial, 1.3 Å from the plane", "such_places_per_nm2": 12.74, "r²SCAN": {"nearest_site_of_the_clean_cell_A": 1.44, "guest_to_neighbours_A": {"Mo": [1.98, 2.02, 2.08, 2.12]}, "guest_Voronoi_volume_A3": 12.1, "largest_move_of_the_host_A": 0.79, "guest_Bader_charge_e": -1.22, "segregation_energy_eV": -1.48}}, {"form": "in place of Mo, 0.8 Å from the plane", "such_places_per_nm2": 12.74, "r²SCAN": {"site_without_the_guest": {"neighbours": "11 Mo at a mean 2.87 Å", "Voronoi_volume_A3": 16.4}, "guest_off_that_site_A": 1.31, "guest_to_neighbours_A": {"Mo": [2.03, 2.08, 2.09, 2.09]}, "guest_Voronoi_volume_A3": 14.2, "largest_move_of_the_host_A": 0.38, "guest_Bader_charge_e": -1.19, "segregation_energy_eV": -1.29}}, {"form": "interstitial, 1.7 Å from the plane", "such_places_per_nm2": 12.74, "r²SCAN": {"nearest_site_of_the_clean_cell_A": 1.25, "guest_to_neighbours_A": {"Mo": [2.0, 2.01, 2.07, 2.18, 2.27]}, "guest_Voronoi_volume_A3": 11.4, "largest_move_of_the_host_A": 0.86, "guest_Bader_charge_e": -1.24, "segregation_energy_eV": -1.24}}, {"form": "interstitial, 1.5 Å from the plane", "such_places_per_nm2": 12.74, "r²SCAN": {"nearest_site_of_the_clean_cell_A": 1.54, "guest_to_neighbours_A": {"Mo": [2.01, 2.02, 2.05, 2.16, 2.18]}, "guest_Voronoi_volume_A3": 10.5, "largest_move_of_the_host_A": 0.55, "guest_Bader_charge_e": -1.26, "segregation_energy_eV": -1.22}}, {"form": "interstitial, 2.4 Å from the plane", "such_places_per_nm2": 12.74, "r²SCAN": {"nearest_site_of_the_clean_cell_A": 1.27, "guest_to_neighbours_A": {"Mo": [2.03, 2.04, 2.05, 2.2, 2.25]}, "guest_Voronoi_volume_A3": 11.1, "largest_move_of_the_host_A": 1.0, "guest_Bader_charge_e": -1.25, "segregation_energy_eV": -0.7}}, {"form": "interstitial, 3.5 Å from the plane", "such_places_per_nm2": 12.74, "r²SCAN": {"nearest_site_of_the_clean_cell_A": 1.39, "guest_to_neighbours_A": {"Mo": [1.98, 2.01, 2.19, 2.2, 2.25, 2.29]}, "guest_Voronoi_volume_A3": 10.0, "largest_move_of_the_host_A": 0.59, "guest_Bader_charge_e": -1.28, "segregation_energy_eV": -0.7}}, {"form": "interstitial, 3.4 Å from the plane", "such_places_per_nm2": 12.74, "r²SCAN": {"nearest_site_of_the_clean_cell_A": 1.56, "guest_to_neighbours_A": {"Mo": [1.94, 1.94, 2.03, 2.21, 2.22]}, "guest_Voronoi_volume_A3": 9.9, "largest_move_of_the_host_A": 0.39, "guest_Bader_charge_e": -1.27, "segregation_energy_eV": -0.2}}], "lowest_form": {"segregation_energy_eV": {"r²SCAN": -2.18, "PBEsol": -2.15, "RPBE": -1.96}, "agreement": "The methods agree on the sign. In r²SCAN, PBEsol and RPBE the boundary binds the guest. They span 0.22 eV, or 10% of the largest.", "second_code": "On the same structures and the relaxations' k-points, VASP's r²SCAN differs from our DFT code's by -0.007 eV, or 0.3% of the value."}, "cohesion": {"method": "The cell is parted at the weakest cut that was found for the clean boundary (others may be as weak) by 13 Å of vacuum, with a dipole correction, and relaxed. The change in the work of separation is the guest's energy on the faces less that in its lowest form at the boundary (Rice and Wang's measure), so a positive one strengthens it and a negative one embrittles it. This is ideal brittle parting, with no plasticity, and it matters only as far as the guest gathers there. r²SCAN relaxed 9 of the potential's forms on the faces.", "lab_check": "This sort passed its lab check, of the sign of a guest's effect on cohesion in metals. Most of those measurements are loose, and the size of the change is unchecked.", "with_the_guest_in_its_lowest_form_on_or_just_under_either_face": {"form": "added, 1.1 Å beyond the outermost plane of a face", "r²SCAN": {"guest_to_neighbours_A": {"Mo": [1.99, 1.99, 2.18]}, "largest_move_of_the_host_A": 0.1, "guest_Bader_charge_e": -1.12, "change_in_work_function_eV": 0.13, "segregation_energy_eV": -4.32}, "change_in_work_of_separation_eV_per_guest": {"r²SCAN": -2.14, "PBEsol": -2.08, "RPBE": -2.31}, "at_this_coverage": {"r²SCAN": {"J_m2": -0.44, "percent_of_the_clean_work": -8.9}}, "agreement": "The methods agree on the sign. In r²SCAN, PBEsol and RPBE it lowers the work of separation of the boundary. They span 0.23 eV, or 10% of the largest."}, "with_the_guest_left_where_that_cut_finds_it": "the same form"}, "structure": {"about": "The lowest form at the boundary, relaxed in r²SCAN, in Å, from the guest outwards. The boundary is normal to z.", "cell": [[7.877, 4.982, 0.0], [-7.877, 4.982, 0.0], [0.0, 0.0, 26.391]], "atoms": "O 0.00 0.00 0.00; Mo 1.72 -1.23 0.06; Mo -1.72 -1.23 -0.07; Mo 0.32 -0.34 2.17; Mo -0.32 -0.34 -2.18; Mo -1.16 1.67 1.18; Mo 1.16 1.67 -1.18; Mo 2.05 1.73 1.24; Mo -2.05 1.73 -1.24; Mo -0.45 -3.31 -1.19; Mo 0.44 -3.31 1.19; Mo -2.84 -0.33 2.16; Mo 2.84 -0.34 -2.16; Mo 0.00 3.72 0.00; Mo -1.22 -2.29 3.11; Mo 1.22 -2.29 -3.11; Mo 3.47 -0.32 2.13; Mo -3.48 -0.32 -2.13; Mo 0.34 2.69 3.12; Mo -0.34 2.69 -3.12; Mo 1.93 -2.29 3.12; Mo -1.93 -2.29 -3.12; Mo -1.24 0.69 4.13; Mo 1.24 0.69 -4.13; Mo 1.91 0.68 4.13; Mo -1.91 0.68 -4.13; Mo 4.28 1.66 -1.18; Mo -4.28 1.66 1.18; Mo 4.75 -1.24 0.02; Mo -4.75 -1.24 -0.03; Mo 2.80 2.68 -3.11; Mo -2.81 2.68 3.11; Mo 0.34 -1.31 5.12; Mo -0.34 -1.31 -5.12; Mo 3.49 2.68 3.12; Mo -3.50 2.68 -3.12; Mo 5.17 1.68 1.20; Mo -5.17 1.68 -1.20; Mo 0.34 -4.30 4.12; Mo -0.34 -4.30 -4.13; Mo 2.81 -1.30 -5.13; Mo -2.81 -1.30 5.12; Mo 4.39 0.68 -4.14; Mo -4.39 0.68 4.13; Mo 3.49 -1.30 5.11; Mo -3.49 -1.30 -5.11; Mo 0.34 1.69 6.10; Mo -0.34 1.69 -6.10; Mo 5.97 -0.31 -2.13; Mo -5.98 -0.31 2.13; Mo -1.24 3.68 5.11; Mo 1.23 3.68 -5.11; Mo 5.06 0.68 4.13; Mo -5.07 0.68 -4.13; Mo 1.91 3.68 5.11; Mo -1.92 3.68 -5.11; Mo -2.82 1.69 6.10; Mo 2.81 1.69 -6.11; Mo 6.63 -0.33 2.12; Mo -6.64 -0.33 -2.12; Mo -1.24 -3.30 6.10; Mo 1.23 -3.30 -6.10; Mo 1.91 -3.30 6.10; Mo -1.92 -3.30 -6.10; Mo -1.24 -0.31 7.11; Mo 1.24 -0.31 -7.11; Mo 3.49 1.69 6.11; Mo -3.50 1.69 -6.11; Mo 1.91 -0.31 7.11; Mo -1.92 -0.31 -7.11; Mo 4.39 -0.31 -7.11; Mo -4.39 -0.31 7.11; Mo 0.33 -2.30 8.10; Mo -0.34 -2.30 -8.10; Mo 0.33 4.67 7.11; Mo -0.34 4.67 -7.11; Mo -1.24 2.68 8.10; Mo 1.24 2.68 -8.10; Mo 5.06 -0.31 7.11; Mo -5.07 -0.31 -7.11; Mo 1.91 2.68 8.10; Mo -1.91 2.68 -8.10; Mo -2.82 -2.31 8.10; Mo 2.81 -2.30 -8.11; Mo 3.49 -2.30 8.10; Mo -3.49 -2.30 -8.10; Mo 0.33 0.69 9.08; Mo -0.34 0.69 -9.09; Mo -2.82 0.69 9.08; Mo 2.81 0.69 -9.09; Mo 3.48 0.69 9.09; Mo -3.49 0.69 -9.09; Mo -1.24 -1.32 10.09; Mo 1.23 -1.31 -10.09; Mo 1.91 -1.31 10.09; Mo -1.92 -1.31 -10.09; Mo 0.34 3.67 10.09; Mo -0.34 3.67 -10.09; Mo 5.97 0.70 -9.09; Mo -5.97 0.69 9.08; Mo -4.39 -1.32 10.09; Mo 4.38 -1.32 -10.09; Mo 6.63 0.69 9.08; Mo -6.64 0.69 -9.08; Mo -1.26 1.69 11.09; Mo 1.25 1.70 -11.09; Mo 5.06 -1.32 10.09; Mo -5.07 -1.32 -10.09; Mo 1.89 1.69 11.09; Mo -1.90 1.70 -11.09; Mo 0.32 -3.29 11.09; Mo -0.32 -3.29 -11.09; Mo 0.42 -0.30 12.00; Mo -0.43 -0.30 -12.00; Mo 4.40 1.70 -11.09; Mo -4.41 1.69 11.09; Mo 5.04 1.69 11.09; Mo -5.05 1.69 -11.09; Mo -2.73 -0.30 12.00; Mo 2.73 -0.30 -12.00; Mo 3.57 -0.30 12.00; Mo -3.58 -0.30 -12.00; Mo -5.88 -0.30 12.00; Mo 5.88 -0.30 -12.00; Mo 0.00 2.64 13.19; Mo 1.57 -2.34 13.19; Mo -1.58 -2.34 13.19; Mo 6.72 -0.30 12.00; Mo -6.73 -0.30 -12.00; Mo 3.15 2.64 13.19; Mo -3.15 2.64 13.19"}, "run_times": ["relaxations with the learned potential PET-MAD, which propose the guest's sites, 3 runs (128 to 130 atoms): 91 to 215 s each on 16 vCPUs (AMD EPYC, Intel Xeon).", "r²SCAN relaxation in our DFT code, 31 runs (128 to 131 atoms): 162 to 1,207 s each on 8 vCPUs (AMD EPYC).", "r²SCAN single point, with a search for lower electronic states, in our DFT code, 4 runs (128 to 130 atoms): 36 to 76 s each on one H200.", "PBEsol stresses of the perfect crystal, for its lattice, in our DFT code (1 atoms): 5 s on 16 vCPUs (AMD EPYC).", "PBEsol single point, with a search for lower electronic states, in our DFT code (129 atoms): 242 s on 16 vCPUs (AMD EPYC).", "PBEsol single point, with a search for lower electronic states, in our DFT code, 5 runs (128 to 131 atoms): 28 to 37 s each on one H200.", "RPBE stresses of the perfect crystal, for its lattice, in our DFT code (1 atoms): 4 s on 16 vCPUs (AMD EPYC).", "RPBE single point, with a search for lower electronic states, in our DFT code (129 atoms): 234 s on 16 vCPUs (AMD EPYC).", "RPBE single point, with a search for lower electronic states, in our DFT code, 5 runs (128 to 131 atoms): 29 to 46 s each on one H200.", "r²SCAN relaxation in our DFT code, in which at least one calculation stopped for want of memory, 7 runs: 343 to 589 s each on 8 vCPUs (AMD EPYC).", "r²SCAN relaxation in our DFT code, 7 runs (131 atoms): 251 to 329 s each on 16 vCPUs (AMD EPYC).", "r²SCAN single point, with a search for lower electronic states, in our DFT code, 14 runs (130 to 131 atoms): 619 to 813 s each on 16 vCPUs (AMD EPYC).", "r²SCAN relaxation in our DFT code, 11 runs (130 to 131 atoms): 18 to 30 s each on one H200.", "r²SCAN single point, with a search for lower electronic states, in our DFT code (131 atoms): 83 s on one H100."]}